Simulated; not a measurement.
{"subject": "Segregation of Ti to the Σ3 (112)[1-10] symmetric tilt boundary of W (bcc)", "series": ["Guests at the Σ3 (112)[1-10] symmetric tilt boundary of W (bcc), in which the guest changes", "Ti at the grain boundaries of W (bcc), in which the boundary changes", "Ti at the Σ3 (112)[1-10] symmetric tilt boundary of bcc metals, in which the host changes"], "method": "Plane-wave PAW r²SCAN, at a cutoff of 360 eV, with no spin–orbit coupling, zero-point energy or entropy. The periodic cell has 120 sites and one guest for every 0.74 nm² of the boundary, 9.0 Å from its images. Its size is fixed, and its second boundary, whose atoms are held, is 13.0 Å away. The learned potential PET-MAD proposed forms at the boundary from 18 starts. r²SCAN relaxed 3 of those forms, mostly the likeliest to be lowest. The perfect crystal, in a cell of 128 sites, was searched likewise. The starts had the guest both on sites and in holes, and an atom that it replaces goes to the perfect crystal. A guest beside a vacancy wasn't tried, and a large one may lie lower there. Relaxations ran to 0.015 eV/Å, looser than the program's default, on 6 k-points with a Gaussian smearing of 0.25 eV. Each energy is a single point on 30 k-points, at a smearing of 0.15 eV, with a search for lower electronic states, extrapolated to no smearing. In those the program solves a few k-points and interpolates to the rest, which isn't its default, and the search's trials take a coarser mesh. The other cells' meshes are about as dense. The other methods are such single points on r²SCAN's lowest structures, scaled to their own volume of W: PBEsol (330 eV, lengths × 0.9952) and RPBE (330 eV, lengths × 1.0091). Neighbours are an element's atoms up to 1.25 times as far as its nearest. A segregation energy is a form's energy less that of the guest's lowest form in the perfect crystal, so a negative one means that the boundary binds it. Whether the guest would dissolve or precipitate isn't tested.", "known_errors": "In our tests on 14 cases in metals, twice the area moved the lowest segregation energy by 0.04 eV on average (6% of the mean size, and at most 0.20 eV), and the change in the work of separation by 0.05 eV on average (5% of the mean size, and at most 0.39 eV). Harder searches on other potentials found a form over 0.05 eV lower, in the bulk or at the boundary, in none of 40 random cases, and on the faces in 1 of 40.", "lab_check": "This sort missed its lab check, of segregation energies in metals. Differences between guests' enthalpies in one metal were off by 0.43 eV, or 139% of their measured size. The median of three of our higher-energy boundaries stood for a polycrystal. Ours is the lowest site's energy at 0 K, while a measurement is made hot, and averages over many sites.", "clean_boundary": {"method": "r²SCAN", "crystal": "bcc", "sigma": 3, "disorientation_deg": 60.0, "energy_J_m2": 0.831, "excess_volume_A": 0.09, "work_of_separation_J_m2": 6.65, "roomiest_hole_radius_A": 1.97, "roomiest_hole_radius_in_the_bulk_A": 1.77, "repeat_in_coincidence_cells": 1, "found_by": "A search of 3,727 trials on interatomic potentials, ranked by the learned PET-MAD, varied the grains' slide, the boundary's number of atoms and its repeat, at the crystal's composition. r²SCAN relaxed the lowest candidates, and this is the lowest of those that ended soundly, or the simplest that ties with it."}, "doubts": ["Some of these results are doubtful; see the notes after them."], "in_the_perfect_crystal": [{"form": "in place of W", "r²SCAN": {"site_without_the_guest": {"neighbours": "14 W at a mean 2.92 Å", "Voronoi_volume_A3": 15.9}, "guest_to_neighbours_A": {"W": [2.75, 2.75, 2.75, 2.75, 2.75, 2.75, 2.75, 2.75, 3.16, 3.16, 3.16, 3.16, 3.16, 3.16]}, "guest_Voronoi_volume_A3": 16.0, "largest_move_of_the_host_A": 0.01, "guest_Bader_charge_e": 1.28, "guest_Hirshfeld_moment_muB": 0.0}, "PBEsol": {"guest_Hirshfeld_moment_muB": 0.0}, "RPBE": {"guest_Hirshfeld_moment_muB": 0.0}}], "at_the_boundary": [{"form": "in place of W, on the plane (the roomiest site)", "such_places_per_nm2": 8.13, "r²SCAN": {"site_without_the_guest": {"neighbours": "14 W at a mean 2.96 Å", "Voronoi_volume_A3": 16.5}, "guest_to_neighbours_A": {"W": [2.76, 2.77, 2.78, 2.78, 2.8, 2.8, 2.8, 2.8, 3.17, 3.17, 3.18, 3.18, 3.21, 3.22]}, "guest_Voronoi_volume_A3": 16.6, "largest_move_of_the_host_A": 0.03, "guest_Bader_charge_e": 1.3, "guest_Hirshfeld_moment_muB": 0.0, "segregation_energy_eV": 0.15}, "RPBE": {"guest_Hirshfeld_moment_muB": 0.0}}, {"form": "in place of W, 1.4 Å from the plane", "such_places_per_nm2": 16.26, "r²SCAN": {"site_without_the_guest": {"neighbours": "13 W at a mean 2.91 Å", "Voronoi_volume_A3": 16.2}, "guest_to_neighbours_A": {"W": [2.73, 2.73, 2.74, 2.74, 2.74, 2.79, 2.83, 2.83, 3.12, 3.15, 3.15, 3.17, 3.17]}, "guest_Voronoi_volume_A3": 16.4, "largest_move_of_the_host_A": 0.05, "guest_Bader_charge_e": 1.25, "guest_Hirshfeld_moment_muB": 0.0, "segregation_energy_eV": 0.17}}, {"form": "in place of W, 2.6 Å from the plane (the tightest site)", "such_places_per_nm2": 16.26, "r²SCAN": {"site_without_the_guest": {"neighbours": "14 W at a mean 2.93 Å", "Voronoi_volume_A3": 15.9}, "guest_to_neighbours_A": {"W": [2.74, 2.74, 2.74, 2.75, 2.76, 2.76, 2.76, 2.8, 3.15, 3.15, 3.15, 3.16, 3.17, 3.19]}, "guest_Voronoi_volume_A3": 16.0, "largest_move_of_the_host_A": 0.03, "guest_Bader_charge_e": 1.27, "guest_Hirshfeld_moment_muB": 0.0, "segregation_energy_eV": 0.19}}], "lowest_form": {"segregation_energy_eV": {"r²SCAN": 0.15, "RPBE": 0.17}, "agreement": "The methods agree on the sign. In r²SCAN and RPBE the guest prefers the bulk. They span 0.02 eV, or 12% of the largest."}, "cohesion": {"method": "The cell is parted at the weakest cut that was found for the clean boundary (others may be as weak) by 13 Å of vacuum, with a dipole correction, and relaxed. The change in the work of separation is the guest's energy on the faces less that in its lowest form at the boundary (Rice and Wang's measure), so a positive one strengthens it and a negative one embrittles it. This is ideal brittle parting, with no plasticity, and it matters only as far as the guest gathers there. r²SCAN relaxed 4 of the potential's forms on the faces.", "lab_check": "This sort passed its lab check, of the sign of a guest's effect on cohesion in metals. Most of those measurements are loose, and the size of the change is unchecked.", "with_the_guest_in_its_lowest_form_on_or_just_under_either_face": {"form": "in place of W, in the outermost plane of a face", "r²SCAN": {"site_without_the_guest": {"neighbours": "8 W at a mean 2.82 Å"}, "guest_to_neighbours_A": {"W": [2.66, 2.76, 2.76, 2.79, 2.82, 3.07, 3.07, 3.17]}, "largest_move_of_the_host_A": 0.08, "guest_Bader_charge_e": 1.07, "guest_Hirshfeld_moment_muB": 0.53, "change_in_work_function_eV": -0.15, "segregation_energy_eV": -0.31}, "PBEsol": {"guest_Hirshfeld_moment_muB": 0.0}, "RPBE": {"guest_Hirshfeld_moment_muB": 0.0}, "change_in_work_of_separation_eV_per_guest": {"r²SCAN": -0.46, "RPBE": -0.4}, "at_this_coverage": {"r²SCAN": {"J_m2": -0.1, "percent_of_the_clean_work": -1.5}}, "agreement": "The methods agree on the sign. In r²SCAN and RPBE it lowers the work of separation of the boundary. They span 0.06 eV, or 13% of the largest."}, "with_the_guest_left_where_that_cut_finds_it": "the same form"}, "structure": {"about": "The lowest form at the boundary, relaxed in r²SCAN, in Å, from the guest outwards. The boundary is normal to z.", "cell": [[8.963, 0.0, 0.0], [4.482, 8.233, 0.0], [0.0, 0.0, 26.052]], "atoms": "Ti 0.00 0.00 0.00; W 0.00 -2.76 0.00; W 0.00 2.77 0.00; W 0.00 -0.89 2.64; W 0.00 -0.89 -2.63; W -2.25 0.95 -1.37; W 2.25 0.95 -1.37; W 2.25 0.95 1.37; W -2.25 0.95 1.37; W 2.23 -1.79 1.37; W -2.23 -1.79 1.37; W -2.23 -1.80 -1.37; W 2.24 -1.80 -1.36; W 0.00 1.85 -2.63; W 0.00 1.85 2.63; W 4.48 0.01 0.00; W 0.00 -3.64 2.63; W 0.00 -3.64 -2.63; W 2.24 0.04 -3.93; W 2.24 3.69 -1.37; W -2.24 0.04 -3.93; W -2.24 3.69 -1.37; W 2.24 0.04 3.93; W -2.24 0.04 3.93; W 2.24 3.69 1.37; W -2.24 3.69 1.37; W -4.48 -2.74 0.00; W 4.48 2.77 0.00; W 2.24 -2.70 3.93; W -2.24 -2.70 3.93; W 2.24 -2.71 -3.93; W -2.24 -2.71 -3.93; W -4.48 -0.89 2.63; W -4.48 -0.90 -2.63; W 0.00 0.95 -5.22; W 0.00 0.96 5.22; W 2.24 2.78 -3.93; W -2.24 2.78 -3.93; W 2.24 2.79 3.93; W -2.24 2.79 3.93; W 0.00 -1.79 -5.21; W 0.00 -1.79 5.21; W 4.48 1.85 -2.63; W 4.48 1.85 2.63; W -4.48 -3.63 2.64; W -4.48 -3.64 -2.63; W 0.00 3.69 -5.22; W 0.00 3.70 5.22; W 4.48 0.95 -5.21; W 2.24 -0.88 -6.51; W 4.48 0.95 5.22; W 2.24 -0.88 6.51; W -2.24 -0.88 -6.51; W -2.24 -0.88 6.51; W -4.48 -1.79 -5.22; W -4.48 -1.79 5.22; W 2.24 1.86 -6.51; W -2.24 1.86 -6.51; W 2.24 1.87 6.51; W -2.24 1.87 6.51; W 2.24 -3.62 6.51; W 2.24 -3.62 -6.51; W -2.24 -3.62 -6.51; W -2.24 -3.62 6.51; W 4.48 3.69 -5.21; W 4.48 3.70 5.22; W 0.00 0.03 -7.81; W 0.00 0.03 7.81; W 0.00 -2.71 -7.81; W 0.00 -2.71 7.81; W 0.00 2.78 -7.81; W 0.00 2.78 7.81; W 4.48 0.03 -7.81; W 4.48 0.03 7.81; W -4.48 -2.71 -7.81; W -4.49 -2.71 7.81; W 2.24 0.94 -9.10; W -2.24 0.94 -9.10; W 2.24 0.95 9.10; W -2.24 0.95 9.10; W 4.48 2.78 -7.81; W 4.48 2.78 7.81; W 2.24 -1.80 -9.10; W 2.24 -1.80 9.10; W -2.24 -1.80 -9.10; W -2.24 -1.80 9.10; W 2.24 3.69 -9.10; W -2.24 3.69 -9.10; W 2.24 3.69 9.10; W -2.25 3.69 9.10; W 0.00 -0.87 -10.39; W 0.00 -0.87 10.39; W 0.00 1.87 -10.39; W 0.00 1.87 10.39; W 0.00 -3.62 -10.39; W 0.00 -3.61 10.39; W -4.49 -0.87 -10.39; W -4.49 -0.87 10.39; W 4.48 1.87 -10.39; W 4.48 1.87 10.39; W 2.24 0.04 -11.65; W -2.25 0.04 -11.65; W 2.24 0.04 11.66; W -2.25 0.04 11.66; W -4.49 -3.62 -10.39; W -4.49 -3.61 10.40; W 2.24 -2.71 -11.65; W -2.25 -2.71 -11.65; W 2.24 -2.71 11.66; W -2.25 -2.71 11.66; W 2.24 2.78 -11.65; W -2.25 2.78 -11.65; W 2.24 2.78 11.66; W -2.25 2.78 11.66; W 0.00 0.97 -13.02; W 0.00 -1.77 -13.02; W 0.00 3.72 -13.02; W 4.48 0.97 -13.02; W -4.49 -1.77 -13.02; W 4.48 3.72 -13.02"}, "notes_on_the_results": {"doubts": ["In PBEsol, at the boundary, there's no value. Another form or spin state lies over 0.05 eV below r²SCAN's lowest there, in that method."]}, "run_times": ["relaxations with the learned potential PET-MAD, which propose the guest's sites, 3 runs (120 to 128 atoms): 67 to 185 s each on 16 vCPUs (AMD EPYC, Intel Xeon).", "r²SCAN relaxation, 15 runs (120 to 129 atoms): 110 to 1,277 s each on 8 vCPUs (AMD EPYC, AMD EPYC 9755, Intel Xeon).", "r²SCAN single point, with a search for lower electronic states, in the DFT code, 7 runs (120 to 128 atoms): 365 to 4,784 s each on 16 vCPUs (AMD EPYC, Intel Xeon).", "PBEsol stresses of the perfect crystal, for its lattice, in the DFT code (1 atoms): 4 s on 16 vCPUs (AMD EPYC).", "PBEsol single point, with a search for lower electronic states, in the DFT code, 4 runs (120 to 128 atoms): 228 to 346 s each on 16 vCPUs (AMD EPYC, Intel Xeon).", "RPBE stresses of the perfect crystal, for its lattice, in the DFT code (1 atoms): 5 s on 16 vCPUs (AMD EPYC).", "RPBE single point, with a search for lower electronic states, in the DFT code, 4 runs (120 to 128 atoms): 114 to 524 s each on 16 vCPUs (AMD EPYC).", "r²SCAN single point, with a search for lower electronic states, in the DFT code, 2 runs (120 atoms): 56 to 99 s each on one H100.", "r²SCAN single point, with a search for lower electronic states, in the DFT code, in which at least one calculation stopped for want of memory (120 atoms): 2,902 s on 16 vCPUs (AMD EPYC).", "PBEsol single point, with a search for lower electronic states, in the DFT code, 2 runs (120 atoms): 32 s each on one H100.", "RPBE single point, with a search for lower electronic states, in the DFT code, 2 runs (120 atoms): 27 to 53 s each on one H100."]}